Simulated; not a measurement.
{"material": "P-3m1 La₂O₂Se(0001) on P6₃mc InN(0001)A", "family": "junctions of semiconductors and insulators", "design": {"substrate": "InN", "film": "La2O2Se", "fit": 1}, "method": "One abrupt interface between two stoichiometric slabs in vacuum, at 0 K, with the film strained to the substrate. Indices are on the axes of each space group's standard setting. Each crystal was relaxed beforehand in r²SCAN+rVV10 in VASP. The learned potential PET-MAD ranked its faces and endings, and with D3 chose the arrangement, and but for magnetic metals and some other magnets set the film's thinning and inner displacements and each slab's far face, which DFT holds as they are. r²SCAN+rVV10 in our DFT code (PAW, 480 eV, dipole correction) relaxed up to 6 Å on each side of the interface, and the same atoms of each slab alone, for up to three pairs of endings. The values are those of the pair with the highest work of separation less the cost of its two cuts, which is the potential's less what the bare slabs gain in DFT. Band edges are those of the unstrained bulk crystals in HSE06, plus any spin–orbit shift, lined up by the atoms' potentials in each slab's middle, and followed to the interface along any field there. The spin–orbit shifts of InN are HSE06's own, on that build. They're how far the whole zone's edges move, against the mean potential, when the coupling is turned on. The spin–orbit shifts of La₂O₂Se are from r²SCAN in VASP. A bare slab's levels follow its field only until a band edge reaches the Fermi level, but the dipole follows it all the way, as the joined cell's levels do.", "check_against_measurements": {"summary": "The valence offsets were compared with published measurements on 103 pairs, whatever face was measured, and the conduction offsets on 40, many of them derived from measured gaps. They were 0.91 and 0.93 eV off (root mean square). Half of the valence offsets were within 0.38 eV, but 19 missed by over 1 eV, and the worst by 3.9 eV. Sorted afterwards, those with a face that is said to be made neutral by a partly filled plane, or with a warning of a field, did no better than predicting no change, and those with a gap of over 6 eV were about 1.2 eV off. The work and the dipole are unchecked. About a fifth of the library was added after this comparison: most of its magnets, ordered alloys and semimetals, every crystal of over 24 atoms, and those with Pr, Nd or a noble gas.", "properties": {"valence offset": {"bar": "missed, with a mean error in a change of 0.92 eV, against a bar of 0.35 and 1.76 for predicting no change", "least_change_taken_as_resolved": "0.95 eV"}, "conduction offset": {"bar": "missed, with a mean error in a change of 0.70 eV, against a bar of 0.35 and 1.42 for predicting no change", "least_change_taken_as_resolved": "0.95 eV"}}}, "warnings": ["Nothing tests how far the two crystals would react in time, or whether this interface could be grown. Other faces, endings or oxygen contents can give very different values."], "caution": "Some of these results are doubtful; see the notes after them.", "substrate": {"formula": "InN", "space_group": "P6_3mc", "lattice_lengths_A": [3.54, 3.54, 5.723], "face": "(0001)A", "cells_in_the_ending": 4, "outer_planes_before_relaxing": "N, In₄ at 2.2 Å, N₄ at 2.9 Å", "on_the_relaxed_bare_face": "each element's outermost atom lies at a depth of 0.0 Å for N and 1.2 Å for In", "hse06_gap_eV": 0.68, "r2scan_rvv10_gap_without_spin_orbit_coupling_eV": 0.04, "spin_orbit_coupling_included": true, "bare_ionisation_energy_eV": null, "bare_electron_affinity_eV": null}, "film": {"formula": "La2O2Se", "space_group": "P-3m1", "lattice_lengths_A": [4.074, 4.074, 7.153], "face": "(0001)", "cells_in_the_ending": 1, "outer_planes_before_relaxing": "O, La at 0.6 Å, Se at 2.7 Å", "on_the_relaxed_bare_face": "each element's outermost atom lies at a depth of 0.0 Å for O, 0.6 Å for La and 2.6 Å for Se", "note": "The lattice lengths are the unstrained crystal's, and the bare levels the strained film's.", "hse06_gap_eV": 3.26, "r2scan_rvv10_gap_without_spin_orbit_coupling_eV": 2.71, "spin_orbit_coupling_included": true, "bare_ionisation_energy_eV": 4.81, "bare_electron_affinity_eV": 1.55}, "fit": "3 cells of La₂O₂Se(0001) on 4 of InN(0001)A, with [01-10] along [11-20], in 43.4 Å² and 109 atoms; the film is strained by +0.4% and +0.4% in the plane and −0.2% along its normal", "values": {"valence_offset_eV": 0.36, "conduction_offset_eV": 2.94, "work_of_separation_J_per_m2": 1.81, "shortest_distance_across_A": 2.08, "interface_dipole_eV": -1.13, "alignment": "staggered (type II), with the lower conduction edge in InN and the higher valence edge in La₂O₂Se"}, "standard_errors": {}, "definitions": {"valence_offset_eV": "The film's valence edge less the substrate's.", "conduction_offset_eV": "The film's conduction edge less the substrate's.", "work_of_separation_J_per_m2": "The energy to part the interface into two relaxed slabs, with the film still strained.", "shortest_distance_across_A": "The shortest distance between an atom of the substrate and one of the film.", "interface_dipole_eV": "How far joining raises the film's levels against the substrate's, from where a common vacuum level puts them."}, "search": ["the learned potential PET-MAD, with D3's dispersion, relaxed 32 placings of 2 pairs of endings, and has a work of separation of 1.80 J/m² for this one", "InN(0001)A is made neutral by a partly filled outer plane, and ends, before relaxing and in 4 cells of its face, in N, In₄ at 2.2 Å, N₄ at 2.9 Å", "La₂O₂Se ends, before relaxing and in one cell of its face, in O, La at 0.6 Å, Se at 2.7 Å"], "other_endings": ["in the same DFT with InN ending in In₃, N₄ at 0.7 Å, In₄ at 2.9 Å, which ranks 0.19 J/m² behind: valence offset +0.85 eV, conduction offset +3.42 eV, dipole +0.65 eV and work of separation 1.91 J/m², with O–In nearest across (its joined cell's furthest atom, of La, moved 1.98 Å; less sure, for a field in a slab, charge in r²SCAN's own bands, states deep in a bare slab's gap and a rearranged joined cell)"], "bonding": "shortest distance across 2.08 Å (O–In, the film's atom first); contacts within 1.17 times their covalent radii and 0.7 Å of both atoms' shortest: O–In 6.9 per nm² at 2.08–2.12 Å, La–N 6.9 per nm² at 2.27–2.61 Å", "structure": {"cell_A": [[7.081, 0.0, 0.0], [-3.54, 6.132, 0.0], [0.0, 0.0, 56.0]], "symbols": "N N N In In In In N N N N In In In In N N N N In In In In N N N N In In In In N N N N In In In In N N N N In In In In N N N N In In In In N N N N In In In In N O La Se La O O La Se La O O La Se La O O La Se La O O La Se La O O La Se La O O La Se La O O La Se La O O La Se La O", "substrate_atoms": 64, "positions_from_the_learned_potential_A": [[1.8, 5.08, 6.71], [3.54, 2.08, 6.7], [-1.8, 5.09, 6.7], [5.12, 0.9, 7.32], [3.54, 4.08, 7.28], [1.97, 0.91, 7.32], [-0.0, 4.3, 7.32], [5.32, 1.03, 9.47], [3.54, 4.09, 9.5], [1.76, 1.03, 9.48], [0.0, 4.07, 9.48], [1.79, 5.1, 10.15], [3.54, 2.06, 10.16], [-1.79, 5.1, 10.16], [0.0, 2.04, 10.17], [1.77, 5.11, 12.32], [3.54, 2.04, 12.32], [-1.77, 5.11, 12.32], [-0.0, 2.04, 12.32], [5.31, 1.02, 13.02], [3.54, 4.09, 13.02], [1.77, 1.02, 13.02], [-0.0, 4.09, 13.02], [5.31, 1.02, 15.18], [3.54, 4.09, 15.18], [1.77, 1.02, 15.18], [-0.0, 4.09, 15.18], [1.77, 5.11, 15.88], [3.54, 2.04, 15.88], [-1.77, 5.11, 15.88], [-0.0, 2.04, 15.88], [1.77, 5.11, 18.05], [3.54, 2.04, 18.05], [-1.77, 5.11, 18.05], [-0.0, 2.04, 18.05], [5.31, 1.02, 18.74], [3.54, 4.09, 18.74], [1.77, 1.02, 18.74], [-0.0, 4.09, 18.74], [5.31, 1.02, 20.91], [3.54, 4.09, 20.91], [1.77, 1.02, 20.91], [-0.0, 4.09, 20.91], [1.77, 5.11, 21.6], [3.54, 2.04, 21.6], [-1.77, 5.11, 21.6], [-0.0, 2.04, 21.6], [1.77, 5.11, 23.78], [3.52, 2.09, 23.77], [-1.73, 5.11, 23.76], [-0.02, 2.01, 23.77], [5.26, 1.03, 24.42], [3.57, 4.14, 24.44], [1.78, 1.01, 24.43], [0.02, 4.05, 24.45], [5.16, 1.05, 26.61], [3.63, 4.24, 26.62], [1.79, 1.0, 26.6], [0.06, 3.95, 26.62], [1.76, 5.12, 27.21], [3.44, 2.22, 27.25], [-1.59, 5.12, 27.39], [-0.06, 1.87, 27.23], [-1.11, 5.14, 29.48], [3.96, 1.02, 49.3], [2.78, 3.07, 48.76], [5.14, 3.07, 46.68], [3.96, 1.03, 44.62], [2.78, 3.07, 43.99], [3.96, 1.03, 42.22], [2.78, 3.07, 41.59], [5.14, 3.07, 39.54], [3.96, 1.03, 37.48], [2.78, 3.07, 36.85], [3.96, 1.03, 35.08], [2.79, 3.06, 34.44], [5.15, 3.06, 32.34], [3.94, 0.79, 30.29], [3.09, 2.62, 29.32], [0.42, 3.07, 49.3], [-0.76, 5.11, 48.76], [1.6, 5.12, 46.68], [0.42, 3.07, 44.62], [-0.76, 5.12, 43.99], [0.42, 3.07, 42.22], [-0.76, 5.11, 41.59], [1.6, 5.12, 39.54], [0.42, 3.07, 37.48], [-0.76, 5.12, 36.85], [0.42, 3.07, 35.08], [-0.78, 5.11, 34.44], [1.6, 5.12, 32.54], [0.47, 3.32, 30.24], [1.74, 5.15, 29.31], [3.96, 5.11, 49.3], [6.32, 1.02, 48.76], [1.6, 1.03, 46.68], [3.96, 5.12, 44.62], [6.32, 1.03, 43.99], [3.96, 5.11, 42.22], [6.32, 1.03, 41.59], [1.6, 1.03, 39.54], [3.96, 5.12, 37.48], [6.32, 1.03, 36.85], [3.96, 5.11, 35.08], [6.33, 1.04, 34.44], [1.6, 1.05, 32.37], [3.85, 5.16, 30.33], [-0.25, 1.42, 29.3]], "relaxed_positions_A": [[1.8, 5.08, 6.71], [3.54, 2.08, 6.7], [-1.8, 5.09, 6.7], [5.12, 0.9, 7.32], [3.54, 4.08, 7.28], [1.97, 0.91, 7.32], [-0.0, 4.3, 7.32], [5.32, 1.03, 9.47], [3.54, 4.09, 9.5], [1.76, 1.03, 9.48], [0.0, 4.07, 9.48], [1.79, 5.1, 10.15], [3.54, 2.06, 10.16], [-1.79, 5.1, 10.16], [0.0, 2.04, 10.17], [1.77, 5.11, 12.32], [3.54, 2.04, 12.32], [-1.77, 5.11, 12.32], [0.0, 2.04, 12.32], [5.31, 1.02, 13.02], [3.54, 4.09, 13.02], [1.77, 1.02, 13.02], [0.0, 4.09, 13.02], [5.31, 1.02, 15.18], [3.54, 4.09, 15.18], [1.77, 1.02, 15.18], [0.0, 4.09, 15.18], [1.77, 5.11, 15.88], [3.54, 2.04, 15.88], [-1.77, 5.11, 15.88], [0.0, 2.04, 15.88], [1.77, 5.11, 18.05], [3.54, 2.04, 18.05], [-1.77, 5.11, 18.05], [0.0, 2.04, 18.05], [5.31, 1.02, 18.74], [3.54, 4.09, 18.74], [1.77, 1.02, 18.74], [0.0, 4.09, 18.74], [5.31, 1.02, 20.91], [3.54, 4.09, 20.91], [1.77, 1.02, 20.91], [0.0, 4.09, 20.91], [1.77, 5.11, 21.6], [3.54, 2.04, 21.6], [-1.77, 5.11, 21.6], [0.0, 2.04, 21.6], [1.76, 5.11, 23.77], [3.51, 2.09, 23.77], [-1.73, 5.11, 23.76], [-0.03, 2.01, 23.77], [5.25, 1.03, 24.44], [3.57, 4.14, 24.46], [1.77, 1.01, 24.45], [0.01, 4.04, 24.46], [5.14, 1.03, 26.62], [3.62, 4.24, 26.62], [1.77, 1.0, 26.6], [0.06, 3.95, 26.63], [1.76, 5.11, 27.26], [3.42, 2.21, 27.26], [-1.6, 5.12, 27.4], [-0.08, 1.87, 27.26], [-1.11, 5.14, 29.47], [3.99, 1.03, 49.32], [2.81, 3.07, 48.79], [5.18, 3.08, 46.71], [3.99, 1.03, 44.64], [2.81, 3.08, 44.01], [3.99, 1.03, 42.25], [2.81, 3.08, 41.62], [5.17, 3.08, 39.56], [3.99, 1.03, 37.5], [2.81, 3.08, 36.87], [3.99, 1.03, 35.11], [2.82, 3.07, 34.48], [5.18, 3.06, 32.34], [4.02, 0.82, 30.33], [3.09, 2.6, 29.32], [0.45, 3.07, 49.32], [-0.73, 5.12, 48.79], [1.64, 5.12, 46.71], [0.45, 3.08, 44.64], [-0.73, 5.12, 44.01], [0.45, 3.08, 42.25], [-0.73, 5.12, 41.62], [1.63, 5.12, 39.56], [0.45, 3.08, 37.5], [-0.73, 5.12, 36.87], [0.45, 3.08, 35.11], [-0.74, 5.12, 34.48], [1.63, 5.12, 32.55], [0.52, 3.28, 30.31], [1.75, 5.13, 29.34], [3.99, 5.12, 49.32], [6.35, 1.03, 48.79], [1.64, 1.04, 46.71], [3.99, 5.12, 44.64], [6.35, 1.04, 44.01], [3.99, 5.12, 42.25], [6.35, 1.03, 41.62], [1.63, 1.03, 39.56], [3.99, 5.12, 37.5], [6.35, 1.04, 36.87], [3.99, 5.12, 35.11], [6.36, 1.05, 34.48], [1.64, 1.06, 32.36], [3.9, 5.15, 30.38], [-0.31, 1.44, 29.32]], "largest_force_eV_per_A": 0.064}, "notes_on_the_results": {"warnings": ["The slab of InN carries a field, by which its levels are put 0.18 eV lower at the interface than in its middle. The values are less sure for that.", "Alone, the slab of InN has states deep in its gap, as a face that isn't fully reconstructed does. Its bare levels, the dipole and the work may therefore be far from a real surface's, and so may the line-up where the crystals hardly bond.", "r²SCAN all but closes InN's gap, so its edges are less sure.", "The joined cell has rearranged, moving an atom of N in InN by 3.3 Å and an atom of O in La₂O₂Se by 2.5 Å, and another search could end elsewhere.", "Alone, the slab of InN has rearranged, moving an atom of N by 3.6 Å, much as in the joined cell. Its bare levels are that slab's, and the work is measured against it.", "The comparison with measurements had no search of the whole zone, and took every spin–orbit shift from r²SCAN, so it doesn't test how the edges of InN are found here."], "why_null": "Values of bare_ionisation_energy_eV and bare_electron_affinity_eV that aren't known to be sound are left out."}, "run_times": ["structure search with the learned potential PET-MAD and D3 (109 atoms): 324 s on 16 vCPUs (AMD EPYC).", "r²SCAN+rVV10 potentials and edges of a bulk crystal in our DFT code, 2 runs (4 to 5 atoms): 4 to 5 s each on 16 vCPUs (AMD EPYC).", "HSE06 band edges of a bulk crystal in our DFT code, 2 runs (4 to 5 atoms): 6 to 7 s each on 16 vCPUs (AMD EPYC).", "r²SCAN+rVV10 relaxation of a slab in our DFT code, 5 runs (45 to 109 atoms): 83 to 778 s each on 16 vCPUs (Intel Xeon).", "r²SCAN+rVV10 single point of a slab in our DFT code, 5 runs (45 to 109 atoms): 56 to 299 s each on 16 vCPUs (Intel Xeon).", "HSE06 band edges of InN, at listed points and over the zone, in our DFT code (4 atoms): 10 s on 16 vCPUs (AMD EPYC).", "HSE06 band edges of InN over the zone, without and with spin–orbit coupling, each started from r²SCAN, in our DFT code (4 atoms): 100 s on 16 vCPUs (Intel Xeon).", "HSE06 band edges of La₂O₂Se, at listed points and over the zone, in our DFT code (5 atoms): 19 s on 16 vCPUs (AMD EPYC)."]}